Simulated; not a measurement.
{"material": "I4/mmm Pa(110) on P6₃/mmc MoS₂(0001)", "family": "metals on semiconductors and insulators", "design": {"substrate": "MoS2", "film": "Pa", "fit": 1}, "method": "One abrupt interface between two stoichiometric slabs in vacuum, at 0 K, with the film strained to the substrate. Indices are on the axes of each space group's standard setting. Each crystal was relaxed beforehand in r²SCAN+rVV10 in VASP. The learned potential PET-MAD ranked its faces and endings, and with D3 chose the arrangement, and but for magnetic metals and some other magnets set the film's thinning and inner displacements and each slab's far face, which DFT holds as they are. r²SCAN+rVV10 in our DFT code (PAW, 480 eV, dipole correction) relaxed up to 6 Å on each side of the interface, and the same atoms of each slab alone, for up to three pairs of endings. The values are those of the pair with the highest work of separation less the cost of its two cuts, which is the potential's less what the bare slabs gain in DFT. Band edges are those of the unstrained bulk crystals in HSE06, plus any spin–orbit shift from r²SCAN in VASP, lined up by the atoms' potentials in each slab's middle, and followed to the interface along any field there.", "check_against_measurements": {"summary": "The barriers were compared with published measurements on 249 pairs, whatever face was measured and with a pair's two barriers related by its measured gap, and were 0.45 eV off for electrons and 0.53 for holes (root mean square), with the largest misses on wide gaps. Their differences between two substrates under one metal beat predicting none, though for electrons only narrowly without the gaps of over 5 eV, but those between two metals on one substrate didn't: they were 0.44 eV off against 0.38, though 70% of those measured at 0.2 eV or more had the right sign. The works were compared with those of 62 pairs, mostly from liquid drops on ceramics or glass and then raised by 28% (the median by which the solid metals' calculated surface energies exceed their liquids' measured surface tensions), and were 0.76 J/m² too high on average, most of all on nitrides, SiC and diamond, and their differences were worse than predicting none (1.04 against 0.54 J/m²). The dipole is unchecked. Where two metals' barriers were calculated to differ by 0.65 eV or more, the measured difference was typically a third of that, so a ranking of metals is the calculation's, and may not hold in real contacts. The 25 electron barriers that were calculated at 0.6 eV or less, with 1.5 eV or more for holes, were 0.5 eV too low on average. About a fifth of the library was added after this comparison: most of its magnets, ordered alloys and semimetals, every crystal of over 24 atoms, and those with Pr, Nd or a noble gas. Eleven electron barriers with those metals, seven of them Cr's, were then 0.77 eV off, or 0.43 without Cr on BN, which was 2.2 eV too low. Three more were stopped unfinished.", "properties": {"electron barrier": {"bar": "missed, with an error in a change of substrate of 0.63 eV, against a bar of 0.40 and 1.31 for predicting no change", "least_change_taken_as_resolved": "0.65 eV"}, "hole barrier": {"bar": "missed, with an error in a change of substrate of 0.80 eV, against a bar of 0.40 and 1.71 for predicting no change", "least_change_taken_as_resolved": "0.8 eV"}}, "failed": {"a barrier's change between two metals on one substrate": "an error of 0.44 eV, against a bar of 0.40 and 0.38 for predicting no change", "work of separation": "an error in a change of 1.04 J/m², against a bar of 0.45 and 0.54 for predicting no change"}}, "known_limit": "Against measurements of liquid metals on crystals with a gap, this method's works of separation did worse than predicting no change. They are those of ideal, clean faces, and can be many times the measured ones, above all on diamond, SiC and nitrides.", "warnings": ["Nothing tests how far the two crystals would react in time, or whether this interface could be grown. Other faces, endings or oxygen contents can give very different values."], "substrate": {"formula": "MoS2", "space_group": "P6_3/mmc", "lattice_lengths_A": [3.175, 3.175, 12.402], "face": "(0001)", "cells_in_the_ending": 1, "outer_planes_before_relaxing": "S, Mo at 1.6 Å", "on_the_relaxed_bare_face": "each element's outermost atom lies at a depth of 0.0 Å for S and 1.6 Å for Mo", "hse06_gap_eV": 1.45, "r2scan_rvv10_gap_without_spin_orbit_coupling_eV": 1.01, "spin_orbit_coupling_included": true, "bare_ionisation_energy_eV": 5.73, "bare_electron_affinity_eV": 4.29}, "film": {"formula": "Pa", "space_group": "I4/mmm", "lattice_lengths_A": [3.911, 3.911, 3.18], "face": "(110)", "cells_in_the_ending": 1, "outer_planes_before_relaxing": "Pa, Pa at 2.8 Å", "note": "The lattice lengths are the unstrained crystal's, and the bare levels the strained film's.", "bare_work_function_eV": 3.71}, "fit": "1 cell of Pa(110) on 1 of MoS₂(0001), with [1-11] along [11-20], in 8.7 Å² and 17 atoms; the film is strained by −0.2% and −0.6% in the plane and +0.8% along its normal", "values": {"electron_barrier_eV": 0.66, "hole_barrier_eV": 0.79, "work_of_separation_J_per_m2": 1.76, "shortest_distance_across_A": 2.78, "interface_dipole_eV": -1.23}, "standard_errors": {}, "definitions": {"electron_barrier_eV": "The substrate's conduction edge less the Fermi level.", "hole_barrier_eV": "The Fermi level less the substrate's valence edge.", "work_of_separation_J_per_m2": "The energy to part the interface into two relaxed slabs, with the film still strained.", "shortest_distance_across_A": "The shortest distance between an atom of the substrate and one of the film.", "interface_dipole_eV": "How far joining raises the film's levels against the substrate's, from where a common vacuum level puts them."}, "search": ["the learned potential PET-MAD, with D3's dispersion, relaxed 32 placings, and has a work of separation of 2.64 J/m² for this one", "MoS₂ ends, before relaxing and in one cell of its face, in S, Mo at 1.6 Å"], "other_endings": [], "bonding": "shortest distance across 2.78 Å (Pa–S, the film's atom first); contacts within 1.17 times their covalent radii and 0.7 Å of both atoms' shortest: Pa–S 34.4 per nm² at 2.78–2.83 Å", "structure": {"cell_A": [[3.175, 0.0, 0.0], [-1.587, 2.749, 0.0], [0.0, 0.0, 50.4]], "symbols": "S Mo S S Mo S S Mo S S Mo S Pa Pa Pa Pa Pa", "substrate_atoms": 12, "positions_from_the_learned_potential_A": [[1.59, 0.92, 7.65], [-0.0, 1.83, 9.2], [1.59, 0.92, 10.76], [-0.0, 1.83, 13.81], [1.59, 0.92, 15.36], [-0.0, 1.83, 16.92], [1.59, 0.92, 20.01], [-0.0, 1.83, 21.57], [1.59, 0.92, 23.12], [0.02, 1.84, 26.07], [1.61, 0.92, 27.61], [0.02, 1.84, 29.31], [1.47, 0.44, 42.75], [0.67, 1.81, 39.98], [1.46, 0.43, 37.22], [0.37, 2.3, 34.51], [1.6, 0.94, 31.36]], "relaxed_positions_A": [[1.59, 0.92, 7.65], [-0.0, 1.83, 9.2], [1.59, 0.92, 10.76], [0.0, 1.83, 13.81], [1.59, 0.92, 15.36], [0.0, 1.83, 16.92], [1.59, 0.92, 20.01], [0.0, 1.83, 21.57], [1.59, 0.92, 23.12], [-0.0, 1.84, 26.22], [1.58, 0.92, 27.76], [-0.01, 1.84, 29.42], [1.36, 0.76, 42.69], [0.56, 2.13, 39.92], [1.35, 0.75, 37.16], [0.37, 2.06, 34.4], [1.63, 0.93, 31.55]], "largest_force_eV_per_A": 0.034}, "run_times": ["structure search with the learned potential PET-MAD and D3 (17 atoms): 74 s on 16 vCPUs (AMD EPYC).", "r²SCAN+rVV10 potentials and edges of a bulk crystal in our DFT code (6 atoms): 5 s on 16 vCPUs (Intel Xeon).", "HSE06 band edges of a bulk crystal in our DFT code (6 atoms): 6 s on 16 vCPUs (AMD EPYC).", "r²SCAN+rVV10 relaxation of a slab in our DFT code, 2 runs (5 to 17 atoms): 118 to 1,034 s each on 16 vCPUs (Intel Xeon).", "r²SCAN+rVV10 single point of a slab in our DFT code, 2 runs (5 to 17 atoms): 23 to 436 s each on 16 vCPUs (AMD EPYC, Intel Xeon).", "r²SCAN+rVV10 relaxation of a slab in our DFT code (12 atoms): 21 s on 16 vCPUs (Intel Xeon).", "r²SCAN+rVV10 single point of a slab in our DFT code (12 atoms): 16 s on 16 vCPUs (Intel Xeon)."]}